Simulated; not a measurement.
{"material": "I4/mmm Pa(110) on P31c Si₃N₄(10-10)", "family": "metals on semiconductors and insulators", "design": {"substrate": "Si3N4 P31c", "film": "Pa", "fit": 1}, "method": "One abrupt interface between two stoichiometric slabs in vacuum, at 0 K, with the film strained to the substrate. Indices are on the axes of each space group's standard setting. Each crystal was relaxed beforehand in r²SCAN+rVV10 in VASP. The learned potential PET-MAD ranked its faces and endings, and with D3 chose the arrangement, and but for magnetic metals and some other magnets set the film's thinning and inner displacements and each slab's far face, which DFT holds as they are. r²SCAN+rVV10 in our DFT code (PAW, 480 eV, dipole correction) relaxed up to 6 Å on each side of the interface, and the same atoms of each slab alone, for up to three pairs of endings. The values are those of the pair with the highest work of separation less the cost of its two cuts, which is the potential's less what the bare slabs gain in DFT. Band edges are those of the unstrained bulk crystals in HSE06, plus any spin–orbit shift from r²SCAN in VASP, lined up by the atoms' potentials in each slab's middle, and followed to the interface along any field there.", "check_against_measurements": {"summary": "The barriers were compared with published measurements on 249 pairs, whatever face was measured and with a pair's two barriers related by its measured gap, and were 0.45 eV off for electrons and 0.53 for holes (root mean square), with the largest misses on wide gaps. Their differences between two substrates under one metal beat predicting none, though for electrons only narrowly without the gaps of over 5 eV, but those between two metals on one substrate didn't: they were 0.44 eV off against 0.38, though 70% of those measured at 0.2 eV or more had the right sign. The works were compared with those of 62 pairs, mostly from liquid drops on ceramics or glass and then raised by 28% (the median by which the solid metals' calculated surface energies exceed their liquids' measured surface tensions), and were 0.76 J/m² too high on average, most of all on nitrides, SiC and diamond, and their differences were worse than predicting none (1.04 against 0.54 J/m²). The dipole is unchecked. Where two metals' barriers were calculated to differ by 0.65 eV or more, the measured difference was typically a third of that, so a ranking of metals is the calculation's, and may not hold in real contacts. The 25 electron barriers that were calculated at 0.6 eV or less, with 1.5 eV or more for holes, were 0.5 eV too low on average. About a fifth of the library was added after this comparison: most of its magnets, ordered alloys and semimetals, every crystal of over 24 atoms, and those with Pr, Nd or a noble gas. Eleven electron barriers with those metals, seven of them Cr's, were then 0.77 eV off, or 0.43 without Cr on BN, which was 2.2 eV too low. Three more were stopped unfinished.", "properties": {"electron barrier": {"bar": "missed, with an error in a change of substrate of 0.63 eV, against a bar of 0.40 and 1.31 for predicting no change", "least_change_taken_as_resolved": "0.65 eV"}, "hole barrier": {"bar": "missed, with an error in a change of substrate of 0.80 eV, against a bar of 0.40 and 1.71 for predicting no change", "least_change_taken_as_resolved": "0.8 eV"}}, "failed": {"a barrier's change between two metals on one substrate": "an error of 0.44 eV, against a bar of 0.40 and 0.38 for predicting no change", "work of separation": "an error in a change of 1.04 J/m², against a bar of 0.45 and 0.54 for predicting no change"}}, "known_limit": "Against measurements of liquid metals on crystals with a gap, this method's works of separation did worse than predicting no change. They are those of ideal, clean faces, and can be many times the measured ones, above all on diamond, SiC and nitrides.", "warnings": ["Only those faces of Si₃N₄ that have small cells were tried, so it may have one of lower energy.", "Nothing tests how far the two crystals would react in time, or whether this interface could be grown. Other faces, endings or oxygen contents can give very different values."], "caution": "Some of these results are doubtful; see the notes after them.", "substrate": {"formula": "Si3N4", "space_group": "P31c", "lattice_lengths_A": [7.744, 7.744, 5.614], "face": "(10-10)", "cells_in_the_ending": 1, "outer_planes_before_relaxing": "Si, SiN at 0.7 Å, N₄ at 1.2 Å, Si at 1.7 Å (the cut goes through a plane of Si₂, and leaves it partly filled, with Si)", "on_the_relaxed_bare_face": "each element's outermost atom lies at a depth of 0.0 Å for Si and 0.1 Å for N", "hse06_gap_eV": 6.14, "r2scan_rvv10_gap_without_spin_orbit_coupling_eV": 5.31, "spin_orbit_coupling_included": false, "bare_ionisation_energy_eV": 6.66, "bare_electron_affinity_eV": 0.52}, "film": {"formula": "Pa", "space_group": "I4/mmm", "lattice_lengths_A": [3.911, 3.911, 3.18], "face": "(110)", "cells_in_the_ending": 1, "outer_planes_before_relaxing": "Pa, Pa at 2.8 Å", "note": "The lattice lengths are the unstrained crystal's, and the bare levels the strained film's.", "bare_work_function_eV": 3.71}, "fit": "10 cells of Pa(110) on 2 of Si₃N₄(10-10), with [1-10] along [0001], in 86.9 Å² and 218 atoms; the film is strained by +1.5% and −2.6% in the plane and +1.0% along its normal", "values": {"electron_barrier_eV": 3.18, "hole_barrier_eV": 2.96, "work_of_separation_J_per_m2": 2.85, "shortest_distance_across_A": 2.14, "interface_dipole_eV": 0.01}, "standard_errors": {}, "definitions": {"electron_barrier_eV": "The substrate's conduction edge less the Fermi level.", "hole_barrier_eV": "The Fermi level less the substrate's valence edge.", "work_of_separation_J_per_m2": "The energy to part the interface into two relaxed slabs, with the film still strained.", "shortest_distance_across_A": "The shortest distance between an atom of the substrate and one of the film.", "interface_dipole_eV": "How far joining raises the film's levels against the substrate's, from where a common vacuum level puts them."}, "search": ["the learned potential PET-MAD, with D3's dispersion, relaxed 32 placings of 2 pairs of endings, and has a work of separation of 3.82 J/m² for this one", "Si₃N₄ ends, before relaxing and in one cell of its face, in Si, SiN at 0.7 Å, N₄ at 1.2 Å, Si at 1.7 Å (the cut goes through a plane of Si₂, and leaves it partly filled, with Si)"], "other_endings": ["in the same DFT with Si₃N₄ ending in N₂, Si₂N at 0.5 Å, Si at 1.1 Å, Si at 1.7 Å (the cut goes through a plane of N₄, and leaves it partly filled, with N₂), which ranks 0.27 J/m² behind: electron barrier 3.29 eV, hole barrier 2.86 eV, dipole −1.88 eV and work of separation 2.82 J/m², with a bare ionisation energy of 8.44 eV for Si₃N₄ and Pa–N nearest across (its joined cell's furthest atom, of Pa, moved 1.00 Å; less sure, for a rearranged bare slab and an unsettled relaxation)"], "bonding": "shortest distance across 2.14 Å (Pa–N, the film's atom first); contacts within 1.17 times their covalent radii and 0.7 Å of both atoms' shortest: Pa–N 15.0 per nm² at 2.14–2.76 Å, Pa–Si 17.3 per nm² at 2.82–3.47 Å", "structure": {"cell_A": [[5.614, 0.0, 0.0], [0.0, 15.488, 0.0], [0.0, 0.0, 46.08]], "symbols": "Si Si N N N N N Si Si Si Si N N N N N N Si Si Si Si N N N N N Si Si Si Si N N N N N Si Si Si Si N N N N N N Si Si Si Si N N N N N Si Si Si Si N N N N N Si Si Si Si N N N N N N Si Si Si Si N N N N N Si Si Si Si N N N N N Si Si Si Si N N N N N N Si Si Si Si N N N N N Si Si Si Si N N N N N Si Si Si Si N N N N N N Si Si Si Si N N N N N Si Si Si Si N N N N N Si Si Si Si N N N N N N Si Si Si Si N N N N N Si Si Pa Pa Pa Pa Pa Pa Pa Pa Pa Pa Pa Pa Pa Pa Pa Pa Pa Pa Pa Pa Pa Pa Pa Pa Pa Pa Pa Pa Pa Pa Pa Pa Pa Pa Pa Pa Pa Pa Pa Pa Pa Pa Pa Pa Pa Pa Pa Pa Pa Pa", "substrate_atoms": 168, "positions_from_the_learned_potential_A": [[5.57, 0.75, 6.86], [2.64, 2.34, 7.48], [1.6, 1.05, 7.0], [4.28, 1.63, 7.33], [2.19, 3.83, 7.14], [0.08, 6.88, 7.35], [2.95, 6.31, 7.71], [1.68, 7.31, 7.96], [4.45, 6.42, 8.47], [4.41, 1.58, 9.15], [2.66, 4.72, 8.45], [4.35, 4.86, 9.15], [2.89, 2.3, 9.3], [1.59, 7.73, 9.63], [4.46, 7.7, 9.65], [0.17, 2.43, 9.64], [1.47, 4.97, 9.77], [5.58, 4.11, 10.08], [1.6, 1.61, 10.16], [1.62, 6.41, 10.72], [4.44, 7.4, 11.32], [0.22, 6.51, 11.74], [3.02, 6.5, 11.71], [5.3, 3.87, 11.81], [1.53, 1.69, 11.88], [4.34, 1.16, 12.19], [5.61, 2.3, 12.46], [5.61, 5.22, 12.84], [2.81, 1.35, 13.01], [2.81, 6.17, 13.39], [1.53, 5.03, 13.66], [4.34, 5.56, 13.97], [2.49, 7.74, 14.04], [0.22, 2.66, 14.15], [3.02, 2.63, 14.17], [1.64, 3.56, 14.58], [4.45, 2.56, 15.16], [4.45, 5.5, 15.7], [2.81, 0.22, 15.73], [4.34, 1.03, 15.97], [3.02, 6.32, 16.26], [1.64, 3.87, 16.28], [4.45, 3.87, 16.28], [0.22, 6.32, 16.3], [1.53, 1.03, 16.59], [5.61, 0.22, 16.83], [1.64, 5.5, 16.86], [1.64, 2.56, 17.4], [4.45, 3.56, 17.98], [0.22, 2.63, 18.39], [3.02, 2.66, 18.41], [5.3, 0.0, 18.52], [1.53, 5.56, 18.59], [4.34, 5.03, 18.9], [5.61, 6.17, 19.17], [5.61, 1.35, 19.55], [2.81, 5.22, 19.72], [2.81, 2.3, 20.1], [1.53, 1.16, 20.37], [4.33, 1.69, 20.68], [2.5, 3.88, 20.78], [0.22, 6.52, 20.86], [3.04, 6.49, 20.89], [1.65, 7.41, 21.26], [4.46, 6.43, 21.89], [4.45, 1.66, 22.4], [2.82, 4.12, 22.47], [4.34, 4.93, 22.79], [3.03, 2.47, 22.99], [1.65, 15.49, 22.98], [4.44, 0.02, 22.98], [0.22, 2.49, 22.98], [1.55, 4.91, 23.39], [0.02, 4.1, 23.64], [1.62, 1.63, 23.51], [1.63, 6.46, 24.16], [4.43, 7.57, 24.69], [0.23, 6.7, 25.19], [3.01, 6.7, 25.22], [5.38, 3.87, 25.35], [1.5, 1.67, 25.23], [4.31, 1.18, 25.59], [0.02, 2.27, 25.99], [2.84, 1.92, 26.29], [5.57, 8.5, 6.86], [2.64, 10.08, 7.48], [1.6, 8.8, 7.0], [4.28, 9.38, 7.33], [2.19, 11.58, 7.14], [0.08, 14.63, 7.35], [2.95, 14.06, 7.71], [1.68, 15.06, 7.96], [4.45, 14.17, 8.47], [4.41, 9.33, 9.15], [2.66, 12.46, 8.45], [4.35, 12.6, 9.15], [2.89, 10.05, 9.3], [1.59, 15.47, 9.63], [4.46, 15.45, 9.65], [0.17, 10.17, 9.64], [1.47, 12.72, 9.77], [5.58, 11.85, 10.08], [1.6, 9.36, 10.16], [1.62, 14.16, 10.72], [4.44, 15.14, 11.32], [0.22, 14.25, 11.74], [3.02, 14.25, 11.71], [5.3, 11.62, 11.81], [1.53, 9.43, 11.88], [4.34, 8.9, 12.19], [5.61, 10.05, 12.46], [5.61, 12.97, 12.84], [2.81, 9.09, 13.01], [2.81, 13.92, 13.39], [1.53, 12.77, 13.66], [4.34, 13.3, 13.97], [2.49, 15.49, 14.04], [0.22, 10.41, 14.15], [3.02, 10.37, 14.17], [1.64, 11.3, 14.58], [4.45, 10.3, 15.16], [4.45, 13.24, 15.7], [2.81, 7.97, 15.73], [4.34, 8.77, 15.97], [3.02, 14.07, 16.26], [1.64, 11.62, 16.28], [4.45, 11.62, 16.28], [0.22, 14.07, 16.3], [1.53, 8.77, 16.59], [5.61, 7.97, 16.83], [1.64, 13.24, 16.86], [1.64, 10.3, 17.4], [4.45, 11.3, 17.98], [0.22, 10.37, 18.39], [3.02, 10.41, 18.41], [5.3, 7.74, 18.52], [1.53, 13.3, 18.59], [4.34, 12.77, 18.9], [5.61, 13.92, 19.17], [5.61, 9.09, 19.55], [2.81, 12.97, 19.72], [2.81, 10.05, 20.1], [1.53, 8.9, 20.37], [4.33, 9.43, 20.65], [2.48, 11.62, 20.75], [0.23, 14.28, 20.85], [3.03, 14.24, 20.88], [1.65, 15.17, 21.28], [4.46, 14.2, 21.86], [4.46, 9.39, 22.36], [2.83, 11.87, 22.42], [4.36, 12.67, 22.67], [3.06, 10.22, 22.95], [1.65, 7.72, 22.96], [4.45, 7.79, 22.98], [0.26, 10.22, 22.87], [1.55, 12.66, 23.3], [0.04, 11.84, 23.44], [1.65, 9.36, 23.44], [1.64, 14.19, 24.14], [4.42, 15.19, 24.67], [0.24, 14.36, 25.19], [3.03, 14.25, 25.19], [5.31, 11.6, 25.11], [1.59, 9.41, 25.17], [4.41, 9.06, 25.58], [0.17, 10.15, 25.9], [2.98, 9.98, 26.11], [0.32, 10.46, 39.22], [0.32, 12.01, 36.48], [0.32, 10.47, 33.7], [5.52, 11.91, 30.33], [4.67, 8.87, 28.24], [3.13, 12.01, 39.22], [3.12, 13.56, 36.48], [3.12, 12.02, 33.7], [2.72, 13.57, 30.45], [1.69, 10.79, 28.51], [0.32, 13.56, 39.22], [0.32, 15.1, 36.48], [0.32, 13.56, 33.7], [0.21, 14.66, 31.14], [4.32, 12.71, 26.63], [3.13, 15.11, 39.22], [3.12, 1.16, 36.48], [3.12, 15.11, 33.7], [3.3, 1.04, 31.15], [1.44, 14.18, 27.24], [0.32, 1.17, 39.22], [0.32, 2.71, 36.48], [0.32, 1.17, 33.7], [0.43, 2.84, 31.14], [4.31, 15.37, 28.0], [3.13, 2.72, 39.22], [3.12, 4.26, 36.48], [3.12, 2.72, 33.7], [2.95, 4.43, 31.13], [1.3, 1.19, 28.66], [0.32, 4.27, 39.22], [0.32, 5.81, 36.48], [0.32, 4.27, 33.7], [5.55, 5.98, 30.37], [4.07, 3.23, 28.62], [3.13, 5.81, 39.22], [3.12, 7.36, 36.48], [3.12, 5.82, 33.7], [2.86, 7.15, 30.24], [1.4, 4.32, 27.77], [0.32, 7.36, 39.22], [0.32, 8.91, 36.48], [0.32, 7.37, 33.7], [0.32, 8.7, 31.13], [4.12, 5.26, 26.74], [3.13, 8.91, 39.22], [3.12, 10.46, 36.48], [3.12, 8.92, 33.7], [3.1, 10.52, 31.19], [1.37, 7.52, 27.08]], "relaxed_positions_A": [[5.57, 0.75, 6.86], [2.64, 2.34, 7.48], [1.6, 1.05, 7.0], [4.28, 1.63, 7.33], [2.19, 3.83, 7.14], [0.08, 6.88, 7.35], [2.95, 6.31, 7.71], [1.68, 7.31, 7.96], [4.45, 6.42, 8.47], [4.41, 1.58, 9.15], [2.66, 4.72, 8.45], [4.35, 4.86, 9.15], [2.89, 2.3, 9.3], [1.59, 7.73, 9.63], [4.46, 7.7, 9.65], [0.17, 2.43, 9.64], [1.47, 4.97, 9.77], [5.58, 4.11, 10.08], [1.6, 1.61, 10.16], [1.62, 6.41, 10.72], [4.44, 7.4, 11.32], [0.22, 6.51, 11.74], [3.02, 6.5, 11.71], [5.3, 3.87, 11.81], [1.53, 1.69, 11.88], [4.34, 1.16, 12.19], [5.61, 2.3, 12.46], [5.61, 5.22, 12.84], [2.81, 1.35, 13.01], [2.81, 6.17, 13.39], [1.53, 5.03, 13.66], [4.34, 5.56, 13.97], [2.49, 7.74, 14.04], [0.22, 2.66, 14.15], [3.02, 2.63, 14.17], [1.64, 3.56, 14.58], [4.45, 2.56, 15.16], [4.45, 5.5, 15.7], [2.81, 0.22, 15.73], [4.34, 1.03, 15.97], [3.02, 6.32, 16.26], [1.64, 3.87, 16.28], [4.45, 3.87, 16.28], [0.22, 6.32, 16.3], [1.53, 1.03, 16.59], [5.61, 0.22, 16.83], [1.64, 5.5, 16.86], [1.64, 2.56, 17.4], [4.45, 3.56, 17.98], [0.22, 2.63, 18.39], [3.02, 2.66, 18.41], [5.3, 0.0, 18.52], [1.53, 5.56, 18.59], [4.34, 5.03, 18.9], [5.61, 6.17, 19.17], [5.61, 1.35, 19.55], [2.81, 5.22, 19.72], [2.81, 2.3, 20.1], [1.53, 1.16, 20.37], [4.33, 1.68, 20.67], [2.49, 3.88, 20.76], [0.22, 6.52, 20.86], [3.04, 6.49, 20.89], [1.65, 7.41, 21.27], [4.46, 6.44, 21.89], [4.45, 1.64, 22.4], [2.82, 4.11, 22.45], [4.34, 4.94, 22.77], [3.05, 2.48, 23.0], [1.66, 15.48, 23.01], [4.45, 0.01, 22.98], [0.23, 2.46, 22.97], [1.56, 4.9, 23.37], [0.03, 4.08, 23.57], [1.65, 1.64, 23.53], [1.64, 6.46, 24.15], [4.43, 7.57, 24.69], [0.23, 6.68, 25.18], [3.02, 6.67, 25.21], [5.36, 3.87, 25.25], [1.57, 1.73, 25.25], [4.38, 1.18, 25.6], [0.07, 2.33, 26.01], [2.94, 1.98, 26.28], [5.57, 8.5, 6.86], [2.64, 10.08, 7.48], [1.6, 8.8, 7.0], [4.28, 9.38, 7.33], [2.19, 11.58, 7.14], [0.08, 14.63, 7.35], [2.95, 14.06, 7.71], [1.68, 15.06, 7.96], [4.45, 14.17, 8.47], [4.41, 9.33, 9.15], [2.66, 12.46, 8.45], [4.35, 12.6, 9.15], [2.89, 10.05, 9.3], [1.59, 15.47, 9.63], [4.46, 15.45, 9.65], [0.17, 10.17, 9.64], [1.47, 12.72, 9.77], [5.58, 11.85, 10.08], [1.6, 9.36, 10.16], [1.62, 14.16, 10.72], [4.44, 15.14, 11.32], [0.22, 14.25, 11.74], [3.02, 14.25, 11.71], [5.3, 11.62, 11.81], [1.53, 9.43, 11.88], [4.34, 8.9, 12.19], [5.61, 10.05, 12.46], [5.61, 12.97, 12.84], [2.81, 9.09, 13.01], [2.81, 13.92, 13.39], [1.53, 12.77, 13.66], [4.34, 13.3, 13.97], [2.49, 15.49, 14.04], [0.22, 10.41, 14.15], [3.02, 10.37, 14.17], [1.64, 11.3, 14.58], [4.45, 10.3, 15.16], [4.45, 13.24, 15.7], [2.81, 7.97, 15.73], [4.34, 8.77, 15.97], [3.02, 14.07, 16.26], [1.64, 11.62, 16.28], [4.45, 11.62, 16.28], [0.22, 14.07, 16.3], [1.53, 8.77, 16.59], [5.61, 7.97, 16.83], [1.64, 13.24, 16.86], [1.64, 10.3, 17.4], [4.45, 11.3, 17.98], [0.22, 10.37, 18.39], [3.02, 10.41, 18.41], [5.3, 7.74, 18.52], [1.53, 13.3, 18.59], [4.34, 12.77, 18.9], [5.61, 13.92, 19.17], [5.61, 9.09, 19.55], [2.81, 12.97, 19.72], [2.81, 10.05, 20.1], [1.53, 8.9, 20.37], [4.33, 9.42, 20.65], [2.48, 11.62, 20.74], [0.23, 14.27, 20.86], [3.02, 14.24, 20.89], [1.64, 15.18, 21.3], [4.45, 14.18, 21.86], [4.46, 9.39, 22.36], [2.82, 11.85, 22.42], [4.34, 12.66, 22.7], [3.06, 10.21, 22.97], [1.65, 7.72, 22.96], [4.44, 7.78, 22.98], [0.25, 10.2, 22.91], [1.55, 12.63, 23.32], [0.03, 11.83, 23.48], [1.65, 9.36, 23.45], [1.65, 14.17, 24.15], [4.45, 15.18, 24.69], [0.26, 14.33, 25.2], [3.05, 14.24, 25.18], [5.27, 11.58, 25.13], [1.59, 9.4, 25.19], [4.41, 9.04, 25.63], [0.18, 10.14, 25.97], [2.97, 10.0, 26.13], [-0.12, 10.44, 39.17], [-0.13, 11.99, 36.43], [-0.13, 10.45, 33.66], [5.63, 11.97, 30.38], [4.62, 8.83, 28.28], [2.68, 11.99, 39.17], [2.68, 13.54, 36.43], [2.68, 12.0, 33.66], [2.88, 13.5, 30.57], [1.73, 10.87, 28.51], [-0.12, 13.54, 39.17], [-0.13, 15.08, 36.43], [-0.13, 13.54, 33.66], [0.17, 14.86, 30.92], [4.34, 12.7, 26.69], [2.68, 15.09, 39.17], [2.68, 1.14, 36.43], [2.68, 15.09, 33.66], [3.13, 1.06, 31.07], [1.54, 14.19, 27.29], [-0.12, 1.15, 39.17], [-0.13, 2.69, 36.43], [-0.13, 1.15, 33.66], [0.29, 2.78, 31.07], [4.32, 15.49, 28.09], [2.68, 2.7, 39.17], [2.68, 4.24, 36.43], [2.68, 2.7, 33.66], [2.92, 4.31, 31.0], [1.38, 1.35, 28.64], [-0.12, 4.25, 39.17], [-0.13, 5.79, 36.43], [-0.13, 4.25, 33.66], [5.63, 5.89, 30.47], [4.08, 3.23, 28.6], [2.68, 5.79, 39.17], [2.68, 7.34, 36.43], [2.68, 5.8, 33.66], [2.81, 7.23, 30.41], [1.38, 4.56, 28.01], [-0.12, 7.34, 39.17], [-0.13, 8.89, 36.43], [-0.13, 7.35, 33.66], [0.24, 8.81, 30.92], [4.29, 5.25, 26.67], [2.68, 8.89, 39.17], [2.68, 10.44, 36.43], [2.68, 8.9, 33.66], [3.05, 10.41, 31.0], [1.47, 7.48, 27.16]], "largest_force_eV_per_A": 0.659}, "notes_on_the_results": {"warnings": ["The slab of Si₃N₄ carries a field, by which its levels are put 0.17 eV lower at the interface than in its middle. The values are less sure for that.", "Alone, the slab of Si₃N₄ has states deep in its gap, as a face that isn't fully reconstructed does. Its bare levels, the dipole and the work may therefore be far from a real surface's, and so may the line-up where the crystals hardly bond.", "The joined cell has rearranged, moving an atom of Pa in Pa by 2.3 Å, and another search could end elsewhere.", "In the joined cell, through much of the slab of Pa, some distances between neighbours have changed by about 0.3 Å beyond any strain, so it may no longer have the structure that is named.", "Relaxation hadn't settled in the joined cell (0.66 eV/Å)."]}, "run_times": ["structure search with the learned potential PET-MAD and D3 (218 atoms): 978 s on 16 vCPUs (AMD EPYC).", "r²SCAN+rVV10 potentials and edges of a bulk crystal in our DFT code (28 atoms): 8 s on 16 vCPUs (AMD EPYC).", "HSE06 band edges of a bulk crystal in our DFT code (28 atoms): 12 s on 16 vCPUs (AMD EPYC).", "r²SCAN+rVV10 relaxation of a slab in our DFT code, 8 runs (50 to 218 atoms): 2,493 to 19,691 s each on 16 vCPUs (AMD EPYC, Intel Xeon).", "r²SCAN+rVV10 single point of a slab in our DFT code, 3 runs (50 to 218 atoms): 667 to 6,747 s each on 16 vCPUs (AMD EPYC).", "r²SCAN+rVV10 relaxation of a slab in our DFT code, 2 runs (168 atoms): 101 to 182 s each on 16 vCPUs (AMD EPYC).", "r²SCAN+rVV10 single point of a slab in our DFT code, 2 runs (168 atoms): 77 to 83 s each on 16 vCPUs (AMD EPYC)."]}